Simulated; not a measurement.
{"series": "The Σ67 (337)[1-10] symmetric tilt boundary in fluorite crystals", "what_changes": "the crystal", "about": "These values are gathered from the members' own records, and the series may have further members that aren't given here. A pair of members is compared in the methods that have both. The methods disagree on it if two put it in opposite orders, each by more than any stated margin, and it's otherwise too close to tell if one is within that margin. Signs are counted likewise. A percentage is null where the mean size is within the margin. Agreement between methods doesn't show that they're right.", "quantities": [{"quantity": "the boundary's energy, in J/m²", "methods_and_checks": ["DFT at 0 K in the DFT code, on the lowest form that a search with potentials found, but for any that was set aside. r²SCAN relaxed it, and PBEsol and RPBE are single points, scaled to their own bulk volumes. The boundary has the crystal's own composition. The parted faces keep the boundary's repeat, with no larger reconstruction, and may keep part of the boundary. A larger repeat or a further search may find a weaker cut. Our energies of conducting compounds' boundaries have no lab check, as we found no usable measurement."], "members": [{"member": "CoSi2", "note": "So one of another composition may be lower. Few or none of the search's random starts led straight to this form, so a lower one may well exist. The grains are distorted even in their middles (an atom's neighbours lie up to 0.16 Å from their places), so the two boundaries interact. ", "r²SCAN": 1.049, "PBEsol": 0.952, "RPBE": 0.849}, {"member": "NiSi2", "note": "Few or none of the search's random starts led straight to this form, so a lower one may well exist. The grains are distorted even in their middles (an atom's neighbours lie up to 0.15 Å from their places), so the two boundaries interact. ", "r²SCAN": 0.774, "PBEsol": 0.746, "RPBE": 0.649}], "agreement": {"margin": 0.02, "all methods": {"on_each_member's_sign": {"agree": 2, "disagree": 0}, "on_each_pair's_order": {"agree": 1, "disagree": 0}}, "PBEsol against r²SCAN": {"on_each_member's_sign": {"agree": 2, "disagree": 0}, "on_each_pair's_order": {"agree": 1, "disagree": 0}, "mean_difference": -0.0625, "mean_absolute_difference_as_percent_of_the_mean_size": 6.9, "mean_absolute_difference_in_changes_between_members_as_percent_of_their_mean_size": 25.1}, "RPBE against r²SCAN": {"on_each_member's_sign": {"agree": 2, "disagree": 0}, "on_each_pair's_order": {"agree": 1, "disagree": 0}, "mean_difference": -0.162, "mean_absolute_difference_as_percent_of_the_mean_size": 17.8, "mean_absolute_difference_in_changes_between_members_as_percent_of_their_mean_size": 27.3}}}, {"quantity": "the work of separation, in J/m²", "methods_and_checks": ["DFT at 0 K in the DFT code, on the lowest form that a search with potentials found, but for any that was set aside. r²SCAN relaxed it, and PBEsol and RPBE are single points, scaled to their own bulk volumes. The boundary has the crystal's own composition. The parted faces keep the boundary's repeat, with no larger reconstruction, and may keep part of the boundary. A larger repeat or a further search may find a weaker cut. Our energies of conducting compounds' boundaries have no lab check, as we found no usable measurement."], "members": [{"member": "CoSi2", "note": "So one of another composition may be lower. Few or none of the search's random starts led straight to this form, so a lower one may well exist. The grains are distorted even in their middles (an atom's neighbours lie up to 0.16 Å from their places), so the two boundaries interact. ", "r²SCAN": 3.2, "PBEsol": 3.43, "RPBE": 2.52}, {"member": "NiSi2", "note": "Few or none of the search's random starts led straight to this form, so a lower one may well exist. The grains are distorted even in their middles (an atom's neighbours lie up to 0.15 Å from their places), so the two boundaries interact. ", "r²SCAN": 2.04, "PBEsol": 2.3, "RPBE": 1.57}], "agreement": {"margin": 0.04, "all methods": {"on_each_member's_sign": {"agree": 2, "disagree": 0}, "on_each_pair's_order": {"agree": 1, "disagree": 0}}, "PBEsol against r²SCAN": {"on_each_member's_sign": {"agree": 2, "disagree": 0}, "on_each_pair's_order": {"agree": 1, "disagree": 0}, "mean_difference": 0.245, "mean_absolute_difference_as_percent_of_the_mean_size": 9.4, "mean_absolute_difference_in_changes_between_members_as_percent_of_their_mean_size": 2.6}, "RPBE against r²SCAN": {"on_each_member's_sign": {"agree": 2, "disagree": 0}, "on_each_pair's_order": {"agree": 1, "disagree": 0}, "mean_difference": -0.575, "mean_absolute_difference_as_percent_of_the_mean_size": 21.9, "mean_absolute_difference_in_changes_between_members_as_percent_of_their_mean_size": 18.1}}}, {"quantity": "the excess volume, in Å³/Å²", "methods_and_checks": ["DFT at 0 K in the DFT code, on the lowest form that a search with potentials found, but for any that was set aside. r²SCAN relaxed it, and PBEsol and RPBE are single points, scaled to their own bulk volumes. The boundary has the crystal's own composition. The parted faces keep the boundary's repeat, with no larger reconstruction, and may keep part of the boundary. A larger repeat or a further search may find a weaker cut. Our energies of conducting compounds' boundaries have no lab check, as we found no usable measurement."], "members": [{"member": "CoSi2", "note": "So one of another composition may be lower. Few or none of the search's random starts led straight to this form, so a lower one may well exist. The grains are distorted even in their middles (an atom's neighbours lie up to 0.16 Å from their places), so the two boundaries interact. ", "r²SCAN": 0.12}, {"member": "NiSi2", "note": "Few or none of the search's random starts led straight to this form, so a lower one may well exist. The grains are distorted even in their middles (an atom's neighbours lie up to 0.15 Å from their places), so the two boundaries interact. ", "r²SCAN": 0.17}]}]}